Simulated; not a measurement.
{"property": "nucleation of a metal on a surface: a small cluster, flat against heaped", "metal": "Re", "atoms": 4, "substrate": "monolayer WS₂", "series": ["Re clusters on monolayer WS₂, by the number of atoms", "Clusters of 4 atoms on monolayer WS₂, by the metal", "Clusters of 4 Re atoms, by the substrate"], "slab": "It's one free-standing layer. Its cell has 48 atoms.", "method": "Plane-wave PAW DFT, with a dipole correction, a 2×2 k-mesh and 0.03 eV of Gaussian smearing, from which the energies are extrapolated to none. r²SCAN+rVV10 (cutoff 450 eV) chose the structures. PBEsol (420 eV) and rev-vdW-DF2 (420 eV) relaxed those again wherever they give a value, with no wider search. Each of these has its own lattice constant. HSE06+D3(BJ) (420 eV) gives single points on r²SCAN+rVV10's structures. In the DFT code each final energy had a search for lower electronic states with collinear spins, which doesn't try every magnetic order. There is no spin–orbit, zero-point or thermal term, and no vibrations were calculated. The free atom is in each method's lowest state, which needn't be the real atom's.", "search": "The learned potentials PET-MAD-S v1.6.0 and PET-OMat-S v1.0.0 (with D3) and a third one relaxed 450 random, grown and altered starts, and any that split or came within 4.3 Å of its periodic image was dropped. r²SCAN+rVV10 at 450 eV on a 1×1 k-mesh shifted off Γ began to relax 19 of their low structures, and went on with 6, of which 3 had the full settings. A potential also chose some of the relaxations' steps, but every structure here ends on DFT's own forces (at most 0.06 eV/Å, or 0.08 in the other relaxed methods). PBEsol's values for the flat cluster of 4 are from another structure, which another search had chosen, and which is 0.11 eV lower in that method. rev-vdW-DF2's values for the flat cluster of 4 are from another structure, which another search had chosen, and which is 0.09 eV lower in that method.", "definitions": "A cluster is heaped if an atom sits on top of others, or stands over 1.2 Å above one and clearly further from the slab, so an upright one counts. Any other is called flat, and can be tilted, puckered or even three-dimensional. Either may be a saddle. One under which a bond of the slab has parted counts apart, as reacted. Reactions, alloying and defects weren't searched for. But for their difference, the energies are of the lower of flat and heaped, and a positive binding is a gain.", "known_errors": "This method missed our own marks against measurements. In r²SCAN+rVV10, dimers' binding on metals had a median error of 47% (0.09 eV; always guessing the measured median gives 34%), too strong in 6 of 14, with the right sign in 10 of 11 changes over 0.1 eV. Lone atoms' binding, nearly all on metals, had a median error of 26% (0.53 eV; always guessing the measured median gives 15%), too strong in 21 of 26, with the right sign in 48 of 62 changes over 0.1 eV. Whether the flat cluster of six is the lower gave the observed wetting in 50 of 59 pairs, and wrongly said 'wets' in 9 and 'does not wet' in 0, while guessing that metals alone are wetted gets 50. No nitride, silica or passivated face was among these. A search of twice the effort from another seed, on 25 random pairs of this sort, ended over 0.1 eV lower for 8 of 129 structures and as much higher for 1 (by at most 1.2 eV, or 11% of that one's binding against free atoms). It found 6 forms that the first hadn't, and missed 3. With a denser mesh (and a metal one layer thicker) or a wider sheet, the binding per atom of 12 clusters of four against free atoms moved by at most 0.09 eV (2%). Heaped less flat moved by at most 0.11 eV (10% of its mean size), but for one case whose new search missed the lowest heap, by 2.0 eV.", "doubts": ["Some of these results are doubtful; see the notes after them."], "energies_eV": {"heaped less flat, for the whole cluster (positive if flat is lower)": {"r²SCAN+rVV10": -1.18, "PBEsol": -1.76, "rev-vdW-DF2": -1.09, "HSE06+D3(BJ)": -1.0}, "binding per atom, against lone adatoms": {"r²SCAN+rVV10": 2.95, "PBEsol": 3.07, "rev-vdW-DF2": 3.05, "HSE06+D3(BJ)": 2.65}, "binding of the last atom, against a lone adatom": {"r²SCAN+rVV10": 4.52, "PBEsol": 4.74, "rev-vdW-DF2": 4.51}, "energy per atom over the bulk metal": {"r²SCAN+rVV10": 3.86, "PBEsol": 3.7, "rev-vdW-DF2": 3.67}, "binding per atom, against free atoms": {"r²SCAN+rVV10": 4.1, "PBEsol": 5.09, "rev-vdW-DF2": 4.41, "HSE06+D3(BJ)": 3.73}, "binding against two clusters, of 2 and 2 atoms": {"r²SCAN+rVV10": 5.13, "PBEsol": 5.88, "rev-vdW-DF2": 5.01, "HSE06+D3(BJ)": 4.48}}, "agreement_on_the_sign": {"heaped less flat, for the whole cluster (positive if flat is lower)": "all 4 methods agree", "binding per atom, against lone adatoms": "all 4 methods agree"}, "reacted_over_the_lowest_intact_in_r²SCAN+rVV10_eV": -0.63, "structures_in_r²SCAN+rVV10": {"surface_cell_ang": [[12.68, 0.0], [6.34, 10.98]], "flat": {"shape": "planar", "raised_atoms": 0, "distances_between_neighbours_ang": [2.3, 2.3, 2.31, 2.31, 2.9], "each_atom's_nearest_in_the_slab_ang": ["S 2.33", "S 2.30", "S 2.30", "S 2.38"], "heights_over_the_clean_slab's_highest_atom_but_H_ang": [2.22, 2.25, 2.25, 2.25], "largest_move_of_a_slab_atom_but_H_ang": 0.1, "bader_charge_e": 0.93, "atoms'_Hirshfeld_moments_muB": [-0.4, -1.1, -1.1, 0.8], "moment_of_the_cell_muB": -2.0, "highest_filled_and_lowest_empty_level_on_the_mesh_from_the_vacuum_eV": [-4.55, -4.29], "binding_within_the_cluster_lifted_off_and_frozen_eV": 11.72, "binding_of_that_frozen_cluster_to_the_slab_eV": 3.49, "distance_to_its_periodic_image_ang": 9.7, "atoms_from_its_middle_ang": ["Re -0.01 1.79 -0.02", "Re 1.45 0.00 0.01", "Re -1.45 -0.01 0.01", "Re 0.01 -1.78 0.00"], "nearest_slab_atoms_ang": ["S -1.65 0.01 -2.28", "S 1.65 0.01 -2.28", "S 0.00 2.72 -2.16", "S 0.00 -2.71 -2.19"]}, "heaped": {"shape": "three-dimensional", "raised_atoms": 1, "distances_between_neighbours_ang": [2.39, 2.39, 2.39, 2.74, 2.75, 2.75], "each_atom's_nearest_in_the_slab_ang": ["S 3.34", "S 2.21, S 2.36, S 2.36", "S 2.22, S 2.36, S 2.36", "S 2.21, S 2.36, S 2.36"], "heights_over_the_clean_slab's_highest_atom_but_H_ang": [3.14, 1.35, 1.35, 1.35], "largest_move_of_a_slab_atom_but_H_ang": 0.2, "bader_charge_e": 1.37, "atoms'_Hirshfeld_moments_muB": [-0.9, 0.3, 0.3, 0.3], "moment_of_the_cell_muB": 0.0, "highest_filled_and_lowest_empty_level_on_the_mesh_from_the_vacuum_eV": [-4.46, -4.06], "binding_within_the_cluster_lifted_off_and_frozen_eV": 9.95, "binding_of_that_frozen_cluster_to_the_slab_eV": 6.44, "distance_to_its_periodic_image_ang": 9.9, "atoms_from_its_middle_ang": ["Re 0.00 0.00 1.34", "Re 1.37 -0.79 -0.45", "Re -1.37 -0.79 -0.45", "Re 0.00 1.58 -0.45"], "nearest_slab_atoms_ang": ["S 0.00 0.00 -2.00", "S 1.58 2.76 -1.75", "S 3.18 -0.01 -1.75", "S -1.58 2.76 -1.75", "S 1.60 -2.75 -1.75", "S -1.60 -2.75 -1.75", "S -3.18 -0.01 -1.75", "W 0.00 1.87 -3.45", "W 1.62 -0.93 -3.45", "W -1.62 -0.93 -3.45"]}, "reacted": {"shape": "planar", "distances_between_neighbours_ang": [2.22, 2.43, 2.44, 2.77], "each_atom's_nearest_in_the_slab_ang": ["S 2.36, W 2.67, W 2.67", "S 2.27, S 2.29, S 2.35", "S 3.18, S 3.29", "S 2.22, S 2.41, S 2.49"], "heights_over_the_clean_slab's_highest_atom_but_H_ang": [0.38, 1.33, 3.16, 1.41], "slab_bonds_parted": {"S–W": 3}, "largest_move_of_a_slab_atom_but_H_ang": 2.71, "bader_charge_e": 1.54, "atoms'_Hirshfeld_moments_muB": [1.1, 0.0, -1.3, -0.1], "moment_of_the_cell_muB": 0.0, "highest_filled_and_lowest_empty_level_on_the_mesh_from_the_vacuum_eV": [-4.74, -4.04], "distance_to_its_periodic_image_ang": 8.1, "atoms_from_its_middle_ang": ["Re 0.73 -2.54 -1.19", "Re 0.63 -0.30 -0.24", "Re -0.60 0.74 1.59", "Re -0.76 2.10 -0.16"], "nearest_slab_atoms_ang": ["S -0.95 0.49 -1.67", "S 0.68 -2.13 1.13", "S 2.35 0.56 -1.59", "S 0.75 3.33 -1.57", "S -2.43 3.30 -1.56", "W 2.32 -3.11 -3.26", "W -0.85 -3.12 -3.26", "S 2.27 -4.86 -1.62", "S -0.81 -4.87 -1.64", "W 0.76 -0.45 -3.14", "W -0.83 2.41 -3.20", "S 3.88 -2.20 -1.65", "S -2.41 -2.21 -1.67"]}}, "states_in_HSE06+D3(BJ)": {"flat": {"moment_of_the_cell_muB": -2.0, "highest_filled_and_lowest_empty_level_on_the_mesh_from_the_vacuum_eV": [-4.48, -3.98]}, "heaped": {"moment_of_the_cell_muB": 0.0, "highest_filled_and_lowest_empty_level_on_the_mesh_from_the_vacuum_eV": [-4.56, -3.76]}, "clean slab": {"band_edges_from_the_vacuum_on_a_3x3_mesh_through_Gamma_eV": [-6.12, -3.79]}, "D3's_part_of_heaped_less_flat_which_can_jump_with_coordination_eV": 0.31}, "lone_adatom": {"binding_against_the_free_atom_eV": {"r²SCAN+rVV10": 1.14, "PBEsol": 2.02, "rev-vdW-DF2": 1.36, "HSE06+D3(BJ)": 1.08}, "in_r²SCAN+rVV10": {"each_atom's_nearest_in_the_slab_ang": ["S 2.23, S 2.23, S 2.23"], "heights_over_the_clean_slab's_highest_atom_but_H_ang": [1.25], "largest_move_of_a_slab_atom_but_H_ang": 0.06, "bader_charge_e": 0.58, "atoms'_Hirshfeld_moments_muB": [1.8], "moment_of_the_cell_muB": 3.0, "highest_filled_and_lowest_empty_level_on_the_mesh_from_the_vacuum_eV": [-4.87, -4.18]}}, "free_atom's_unpaired_electrons": {"r²SCAN+rVV10": 5.0, "PBEsol": 5.0, "rev-vdW-DF2": 5.0, "HSE06+D3(BJ)": 5.0}, "bulk_metal_cohesive_energy_eV": {"r²SCAN+rVV10": 7.96, "PBEsol": 8.79, "rev-vdW-DF2": 8.08}, "clean_slab_in_r²SCAN+rVV10": {"band_edges_from_the_vacuum_on_a_3x3_mesh_through_Gamma_eV": [-5.95, -3.98]}, "other_runs": "Those of the lone adatom, the clean slab and the other references are in this pair's record of two atoms, and each smaller cluster's in its own.", "notes_on_the_results": {"doubts": ["The lone adatom is only metastable. A separate search found one that stretches or opens a bond of the surface, and is more strongly bound by 1.65 eV in PBEsol (45% of its binding), 1.93 eV in rev-vdW-DF2 (59% of its binding) and 1.87 eV in r²SCAN+rVV10 (62% of its binding).", "With 2, 3 and 4 Re a reacted structure lies lower in r²SCAN+rVV10, so the intact ones that the energies use are only metastable.", "The program questioned the state or energy of the flat cluster of 3 in r²SCAN+rVV10 (unconfirmed_state)."]}, "run_times": ["relaxations with a learned potential, and not DFT, 5 runs (52 atoms): 1 to 14 s each on one shared H100.", "search for a cluster's structures on the learned potential PET-MAD-S v1.6.0 (52 atoms): 431 s on 8 vCPUs (AMD EPYC).", "search for a cluster's structures on the learned potential PET-OMat-S v1.0.0 (52 atoms): 333 s on 8 vCPUs (AMD EPYC).", "r²SCAN+rVV10 points of a first look at a cluster, in the DFT code, 9 runs (52 atoms): 126 to 786 s each on 8 vCPUs (AMD EPYC, Intel Xeon).", "r²SCAN+rVV10 points of a first look at a cluster (first steps chosen on PET-OMat-S v1.0.0, corrected to them), in the DFT code, 3 runs (52 atoms): 254 to 799 s each on 8 vCPUs (AMD EPYC, Intel Xeon).", "r²SCAN+rVV10 points of a first look at a cluster (first steps chosen on PET-MAD-S v1.6.0, corrected to them), in the DFT code, 7 runs (52 atoms): 170 to 548 s each on 8 vCPUs (AMD EPYC, Intel Xeon).", "r²SCAN+rVV10 points that relax a cluster (first steps chosen on PET-OMat-S v1.0.0, corrected to them), in the DFT code (52 atoms): 429 s on 8 vCPUs (Intel Xeon).", "r²SCAN+rVV10 points that relax a cluster (first steps chosen on PET-MAD-S v1.6.0, corrected to them), in the DFT code, 4 runs (52 atoms): 81 to 605 s each on 8 vCPUs (AMD EPYC, Intel Xeon).", "r²SCAN+rVV10 points that relax a cluster, in the DFT code (52 atoms): 322 s on 8 vCPUs (Intel Xeon).", "r²SCAN+rVV10 points that relax a cluster, with the search for lower states (first steps chosen on PET-OMat-S v1.0.0, corrected to them), in the DFT code (52 atoms): 2,558 s on 16 vCPUs (Intel Xeon).", "r²SCAN+rVV10 points that relax a cluster, with the search for lower states (first steps chosen on PET-MAD-S v1.6.0, corrected to them), in the DFT code (52 atoms): 473 s on 16 vCPUs (AMD EPYC).", "r²SCAN+rVV10 points that relax a cluster, with the search for lower states, in the DFT code (52 atoms): 371 s on 16 vCPUs (AMD EPYC).", "PBEsol points that relax a cluster, with the search for lower states (first steps chosen on PET-OMat-S v1.0.0, corrected to them), in the DFT code (52 atoms): 338 s on 16 vCPUs (Intel Xeon).", "rev-vdW-DF2 points that relax a cluster, with the search for lower states (first steps chosen on PET-OMat-S v1.0.0, corrected to them), in the DFT code (52 atoms): 477 s on 16 vCPUs (Intel Xeon).", "HSE06+D3(BJ) single point of a cluster on its slab, with the search for lower states, in the DFT code, 2 runs (52 atoms): 1,191 to 3,348 s each on 32 vCPUs (AMD EPYC 9755, Intel Xeon).", "r²SCAN+rVV10 single points of a cluster lifted off its slab, with the search for lower states, in the DFT code, 2 runs (4 atoms): 239 to 366 s each on 8 vCPUs (AMD EPYC, AMD EPYC 9755).", "PBEsol points that relax a cluster, with the search for lower states (first steps chosen on PET-MAD-S v1.6.0, corrected to them), in the DFT code (52 atoms): 349 s on 16 vCPUs (Intel Xeon).", "rev-vdW-DF2 points that relax a cluster, with the search for lower states (first steps chosen on PET-MAD-S v1.6.0, corrected to them), in the DFT code (52 atoms): 225 s on 16 vCPUs (AMD EPYC)."]}